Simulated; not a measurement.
{"formula": "BaMgNiH4", "space_group": "P2_13", "property": "elastic stiffness", "method": {"name": "r²SCAN, from the stresses under strains of about 1% with the atoms relaxed, at 0 K", "program": "dft", "known_error": "In our tests of r²SCAN on semiconductors and insulators without moments, the bulk modulus was typically 6% from the measured one (167 crystals), and the shear modulus 4%, mostly too high (57)."}, "notes": ["The constants are the independent ones, in Voigt's notation.", "The first three moduli are a polycrystal's, as Hill's means of Reuss's and Voigt's bounds, and they give the sound speeds and the Debye temperature. The hydrostatic bulk modulus is a single crystal's, in the limit of zero pressure. The minimum conductivity is Cahill's estimate of what vibrations alone would carry in the same solid fully disordered, at high temperature, and isn't the crystal's.", "An elastically stable crystal can still have unstable vibrations.", "The remaining notes are on the crystal's structure and ground state.", "The gap in r²SCAN is typically 20 to 30% too narrow, by our tests."], "structure": {"cell": {"a": 7.098}, "sites": [["Ba", "4a", 0.3388, 0.3388, 0.3388], ["Mg", "4a", 0.6462, 0.6462, 0.6462], ["Ni", "4a", 0.0739, 0.0739, 0.0739], ["H", "4a", 0.9442, 0.9442, 0.9442], ["H", "12b", 0.0264, 0.5968, 0.2286]], "relaxed_in": "r²SCAN", "starting_structure": "a guess, made by putting other elements into another crystal's structure, and relaxing or resizing it with learned potentials"}, "values": {"bulk_modulus_GPa": 50.3, "shear_modulus_GPa": 30.2, "young_modulus_GPa": 75.4, "poisson_ratio": 0.25, "elastically_stable": true, "elastic_constants_GPa": {"C11": 87.4, "C12": 31.7, "C44": 31.8}, "density_g_per_cm3": 4.17, "hydrostatic_bulk_modulus_GPa": 50.3, "bulk_modulus_bounds_GPa": [50.3, 50.3], "shear_modulus_bounds_GPa": [30.1, 30.2], "universal_anisotropy_index": 0.02, "bulk_over_shear_modulus": 1.67, "young_moduli_along_x_y_z_GPa": [70.5, 70.5, 70.5], "linear_compressibilities_along_x_y_z_per_TPa": [6.63, 6.63, 6.63], "longitudinal_sound_speed_km_per_s": 4.66, "transverse_sound_speed_km_per_s": 2.69, "mean_sound_speed_km_per_s": 2.99, "debye_temperature_K": 380, "minimum_lattice_thermal_conductivity_W_per_m_K": 1.0}, "ground_state": {"method": "r²SCAN", "program": "dft", "energy_above_hull_meV_per_atom": 0, "magnetic_order": "none"}, "run_times": {"this_property": ["r²SCAN relaxation in a fixed cell for the elastic constants, 3 runs (28 atoms, 54 k-points): from 8 s (1 step) to 15 s (4 steps) on 16 vCPUs, summing to 37 s."]}}